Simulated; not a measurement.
{"formula": "MgNi3Si6", "space_group": "R-3m", "property": "plasma frequency and Fermi velocity", "method": {"name": "r²SCAN", "program": "The DFT code and BoltzTraP2 26.3.1", "known_error": "In our tests on 28 metals, its plasma frequencies missed the measured ones by 13% in the median and were mostly too high, most of all in the magnets Fe and FeSn, at 1.7 and 2.6 times the measured."}, "notes": ["BoltzTraP2 interpolated the bands from 420 irreducible k-points. The sums over the Fermi surface are at 300 K, without spin–orbit coupling. The plasma frequency is Drude's, unscreened. All electrons are taken to have one mean free path λ, which isn't calculated. Correlations that make electrons heavier are left out."], "structure": {"cell": {"a": 3.779, "c": 34.291}, "sites": [["Mg", "3a", 0, 0, 0], ["Ni", "3b", 0, 0, 0.5], ["Ni", "6c", 0, 0, 0.0776], ["Si", "6c", 0, 0, 0.1441], ["Si", "6c", 0, 0, 0.28], ["Si", "6c", 0, 0, 0.4311]], "relaxed_in": "r²SCAN", "starting_structure": "a guess, made by putting other elements into another crystal's structure, and relaxing or resizing it with learned potentials"}, "values": {"plasma_frequency_eV": 5.22, "rms_fermi_velocity_1e5_m_per_s": 8.37, "resistivity_times_mean_free_path_1e-16_ohm_m2": 15.7, "lowest_plasma_frequency_eV": 4.45, "highest_plasma_frequency_eV": 5.57, "resistivity_times_mean_free_path_along_best_axis_1e-16_ohm_m2": 14.2, "resistivity_times_mean_free_path_along_worst_axis_1e-16_ohm_m2": 20.2}, "ground_state": {"method": "r²SCAN", "program": "dft", "energy_above_hull_meV_per_atom": 0, "magnetic_order": "none"}, "notes_on_the_results": {"notes": ["The plasma frequency is 5.57 eV in the ab plane and 4.45 along c, with a root mean square of 5.22. On their own k-mesh, these sums have 0.21 states per eV and atom at the Fermi level.", "The resistivity times λ is 14.2 × 10⁻¹⁶ Ω m² in the ab plane and 20.2 along c, with a harmonic mean of 15.7."]}, "run_times": {"this_property": ["r²SCAN single point with band energies (10 atoms, 432 k-points, bands at 72 k-points): 22 s on 4 vCPUs (AMD EPYC).", "r²SCAN single point with band energies, 4 runs (10 atoms, 432 k-points): from 8 s (bands at 160 k-points) to 14 s (bands at 320 k-points) on 16 vCPUs (AMD EPYC), summing to 45 s.", "BoltzTraP2, band interpolation and Boltzmann transport, 3 runs (10 atoms, 7 bands): from 8 s (72 irreducible k-points) to 16 s (420 irreducible k-points) on 4 vCPUs (AMD EPYC), summing to 35 s.", "Together these used 16 vCPU-minutes."]}}